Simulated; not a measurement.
{"formula": "V3MoB4", "space_group": "Pmm2", "property": "Bader charges", "method": {"name": "r²SCAN, with Bader's analysis of the density", "program": "our DFT code", "known_error": "In our tests on over 100 crystals, our DFT code's and VASP's mean charges of an element differed by 0.01 e in the median, and by about 0.3 e at most, in perchlorates, where our DFT code's match a calculation with all the electrons."}, "notes": ["Sites are numbered by element in the order of the structure's list, and are given only where an element's atoms differ by 0.05 e or more.", "A Bader charge is not an oxidation state: in a salt it's usually smaller, and in an alloy it also counts how the atoms share the space.", "Our own script averages the atoms' charges, and gives any maximum of the density on a bond between two like atoms of a non-metal or metalloid to those atoms.", "Electrons between the atoms, as in an electride, count as an atom's unless the density has a maximum there."], "structure": {"cell": {"a": 2.993, "b": 3.07, "c": 8.113}, "sites": [["V", "1a", 0, 0, 0], ["V", "1b", 0, 0.5, 0.4912], ["V", "1c", 0.5, 0, 0.2877], ["Mo", "1d", 0.5, 0.5, 0.7905], ["B", "1a", 0, 0, 0.6964], ["B", "1b", 0, 0.5, 0.2067], ["B", "1c", 0.5, 0, 0.5712], ["B", "1d", 0.5, 0.5, 0.0833]], "relaxed_in": "r²SCAN", "starting_structure": "a guess, made by putting other elements into another crystal's structure, and relaxing or resizing it with learned potentials"}, "values": {"mean_charges_e": {"V": 1.12, "Mo": 0.6, "B": -0.99}, "charges_of_unlike_sites_e": {"V1": 1.16, "V2": 1.09, "V3": 1.1, "B1": -0.87, "B2": -1.08, "B3": -0.99, "B4": -1.01}, "mean_basin_volumes_Å3": {"V": 8.9, "Mo": 12.8, "B": 8.8}}, "ground_state": {"method": "r²SCAN", "program": "our DFT code", "energy_above_hull_meV_per_atom": 0, "magnetic_order": "none"}, "run_times": {"this_property": ["Our DFT code, r²SCAN single point with Bader charges (8 atoms, 1,170 k-points): 31 s on 4 vCPUs (AMD EPYC)."]}}